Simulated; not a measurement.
{"title": "Diffusion of Mg through ZrN, as an interstitial", "series": ["Guests in ZrN, between the sites", "Mg in conducting nitrides, between the sites"], "method": "Plane-wave PAW DFT in our DFT code, in a neutral periodic cell of the ideal crystal, of fixed size, at 0 K, with no zero-point energy or spin–orbit coupling. The learned potential PET-OMat-S 1.0 proposed starting structures, and gives none of the values. r²SCAN relaxed them with quicker settings: a 2×2×2 k-mesh, a smearing of 0.2 eV, coarser grids, larger cores for a host's late metals, and plane waves that fade out around 390 eV. r²SCAN's energies are single points at those structures, on a 6×6×6 mesh (interpolated from a coarser one) with that cutoff at 510 eV and a search for lower electronic and magnetic states, and are extrapolated from a smearing of 0.1 eV to none. PBEsol, RPBE and optB86b-vdW gave single points on the coarse mesh, with spin only where r²SCAN has moments and with those structures stretched to each one's own lattice, and take r²SCAN's correction for the mesh.", "search": "The potential found 5 forms and tried 14 paths between them. r²SCAN then made 8 relaxations, screened the saddles that could matter by single points, and made 1 climbing-image elastic band, from bent starts. No saddle's vibrations were calculated. The search lets the guest push out a host atom that stays near, but adds no other defect to the ideal crystal. This is diffusion through the perfect lattice, while in a real film grain boundaries are often much faster.", "definitions": "The migration barrier is the highest saddle of the lowest path found on which the guest can travel without end, over the defect's lowest form. The highest saddle over the guest's own element is the solution energy plus the barrier. The guest comes from hexagonal close-packed Mg. A relaxation volume is by how much the defect would swell a free crystal, and directions are on the conventional cell's three axes.", "known_errors": "Interstitials' barriers in compounds haven't been checked against measurements. In tests, a final mesh 1.6 times as dense moved 9 barriers by 0.01 eV on average (0.4% of their size, and 0.03 eV at most), and 21 vacancies' formation energies by 0.03 eV on average (1.4% of their size, and 0.13 eV at most). Cells of twice the size moved 14 barriers by 0.09 eV on average (3.0% of their size, and 0.39 eV at most), and 12 vacancies' formation energies by 0.07 eV on average (2.3% of their size, and 0.29 eV at most). VASP in our DFT code's place moved 7 barriers by 0.01 eV on average (0.3% of their size, and 0.02 eV at most), and 4 vacancies' formation energies by 0.01 eV on average (0.3% of their size, and 0.02 eV at most). The search can miss a lower path or form. Of 53 routes that a test searched again, twice as hard and with other potentials, 4 ended with a saddle or a resting form over 0.1 eV lower, and 2 with one that much higher, by up to 23% of the barrier. ", "host": {"name": "ZrN", "structure": "rock salt", "space_group": "Fm-3m (225)", "r²SCAN lattice constants, Å": [4.586, 4.586, 4.586], "r²SCAN bulk modulus, GPa": 262, "supercell": "128 sites, at least 12.97 Å from their images", "formation energy, eV per atom": {"r²SCAN": -1.94, "PBEsol": -1.94, "RPBE": -1.54, "optB86b-vdW": -1.95}, "r²SCAN mean Bader charges, e": {"Zr": 1.98, "N": -1.98}, "r²SCAN chemical potentials, in eV from the pure elements'": {"Zr-rich (where N vacancies cost nothing)": {"Zr": -0.4, "N": -3.48}, "N-rich (where Zr vacancies cost nothing)": {"Zr": -2.62, "N": -1.26}}}, "values": {"migration barrier, eV": {"r²SCAN": 1.86, "PBEsol": 1.83, "RPBE": 1.67, "optB86b-vdW": 1.82}, "solution energy, eV": {"r²SCAN": 8.52, "PBEsol": 8.61, "RPBE": 8.4, "optB86b-vdW": 8.41}, "highest saddle over the guest's own element, eV": {"r²SCAN": 10.38, "PBEsol": 10.44, "RPBE": 10.08, "optB86b-vdW": 10.23}, "directions": "That barrier is for travel in all three dimensions.", "agreement": "r²SCAN, PBEsol, RPBE and optB86b-vdW put the migration barrier from 1.67 to 1.86 eV, a spread of 10% of r²SCAN's value."}, "rates": {"about": "Each is log₁₀ of a rate in s⁻¹, as ν exp(−E/kT) with that functional's energy. ν is 8.3 THz, the frequency in a sine-shaped well of the limiting hop's r²SCAN height, length and mass. That leaves out the entropy and the number of equivalent hops, which can add two or more decades, and an error of 0.1 eV is 0.75 decades at 400 °C.", "one interstitial's passages over the highest saddle": {"100 °C": {"r²SCAN": -12.2, "PBEsol": -11.8, "RPBE": -9.7, "optB86b-vdW": -11.6}, "400 °C": {"r²SCAN": -1.0, "PBEsol": -0.8, "RPBE": 0.4, "optB86b-vdW": -0.7}, "800 °C": {"r²SCAN": 4.2, "PBEsol": 4.3, "RPBE": 5.1, "optB86b-vdW": 4.4}}}, "the lowest form, in r²SCAN": {"form": "The guest lies off the sites, 1.98 Å from the nearest.", "guest's nearest atoms' distances, Å": {"N": [1.97, 1.97, 1.97, 1.98], "Zr": [2.38, 2.38, 2.38, 2.38]}, "guest's Bader charge, e": 1.61, "guest's Bader volume, Å³": 3.8, "guest's moment, μB": 0.0, "relaxation volume, Å³": 17.2, "atoms around the guest (x y z from it, Å)": "N 1.13 1.13 -1.15; N -1.15 1.13 1.13; N 1.13 -1.15 1.13; N -1.14 -1.14 -1.14; Zr 1.38 1.38 1.38; Zr -1.38 1.37 -1.38; Zr 1.37 -1.38 -1.38; Zr -1.38 -1.38 1.37"}, "the highest saddle, in r²SCAN": {"on a hop in which": "the guest moves 2.28 Å", "guest's nearest atoms' distances, Å": {"N": [1.87, 1.87], "Zr": [2.25, 2.26]}, "guest's Bader charge, e": 1.57, "guest's Bader volume, Å³": 4.4, "guest's moment, μB": 0.0, "relaxation volume, Å³": 20.3, "atoms around the guest (x y z from it, Å)": "N 1.30 0.00 -1.34; N -1.34 0.00 1.29; Zr 1.59 0.00 1.59; Zr -1.60 0.00 -1.60; N 1.13 2.17 1.13; N 1.13 -2.19 1.13; N -1.17 -2.19 -1.17; N -1.17 2.20 -1.17; Zr -1.20 2.33 1.18; Zr 1.18 2.33 -1.20; Zr -1.21 -2.33 1.17; Zr 1.17 -2.33 -1.21"}, "path": {"about": "Energies here are r²SCAN's with the quicker settings, over form A, which is the lowest with the final ones. These hops can be repeated without end, and each round advances the guest by 2.29 Å along [0 0 1] on average.", "forms": {"A": {"energy, eV": 0.0, "form": "The guest lies off the sites, 1.98 Å from the nearest."}}, "hops": [{"from": "A", "to": "A", "in which": "the guest moves 2.28 Å", "top, eV": 1.82}]}, "run_times": ["r²SCAN relaxation of the perfect supercell, in our DFT code (128 atoms): 57 s on 16 vCPUs (AMD EPYC).", "r²SCAN single points at the full cutoff, on the fine mesh with a search for lower electronic states, and on the coarse mesh, in our DFT code (128 atoms): 1,172 s on 16 vCPUs (Intel Xeon).", "single points in PBEsol, RPBE, optB86b-vdW, in our DFT code (128 atoms): 121 s on 8 vCPUs (AMD EPYC).", "relaxations of a reference crystal or molecule in each functional, in our DFT code, 8 runs (2 atoms): 6 to 15 s each on 8 vCPUs (AMD EPYC).", "a search for forms and paths with the learned potential PET-OMat-S 1.0, which only proposes structures (129 atoms): 425 s on 8 vCPUs (AMD EPYC).", "a stretch of the search for the lowest path, which is many r²SCAN relaxations and elastic bands, in our DFT code (129 atoms): 48 s on one H100.", "r²SCAN single points at the full cutoff, on the fine mesh with a search for lower electronic states, and on the coarse mesh, in our DFT code, 2 runs (129 atoms): 38 to 47 s each on one H100.", "single points in PBEsol, RPBE, optB86b-vdW, in our DFT code (129 atoms): 15 s on one H100."]}